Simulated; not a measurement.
{"series": "Selective deposition: Hf(NMe₂)₄ [tetrakis(dimethylamido)hafnium] on a layer of aniline on each surface", "what_changes": "the surface", "about": "These values are gathered from the members' own records, and the series may have further members that aren't given here. A pair of members is compared in the methods that have both. The methods disagree on it if two put it in opposite orders, each by more than any stated margin, and it's otherwise too close to tell if one is within that margin. Signs are counted likewise. A percentage is null where the mean size is within the margin. Agreement between methods doesn't show that they're right.", "quantities": [{"quantity": "the whole precursor's adsorption energy on the full layer, in eV", "methods_and_checks": ["Plane-wave PAW DFT on slabs in the DFT code. Learned potentials proposed the structures, r²SCAN+rVV10 converged them, and any other method is a single point on those. Energies have no zero-point terms. Each member has the fastest of its searched reactions, by transition-state theory at 250 °C and 10 Pa, so the sort can change along the series. A product can fall back until its by-product leaves, or until a further step uses it up, which is assumed to take a second. An H atom that splits off an arriving molecule on a metal is assumed not to return. The layer is one packing in a small periodic cell, on an ideal slab, and a missing molecule repeats in every cell. A real layer has a range of gaps, and boundaries and dirt, and can spread aside to make room. A co-reactant can also change it, as by hydrolysing a silane's remaining ligands. So these numbers don't say whether a real film grows. No barrier in a layer has been checked against a measurement. Forty cases on layers were searched again, from another seed and with twice the effort. In r²SCAN+rVV10, 76 bound states moved by 0.06 eV on average (5% of the binding), and three were lower by 0.2 to 0.9 eV. 126 reactions' tops moved by 0.15 eV (13% of their mean distance from the gas's level): 12 were lower by 0.2 to 1.3 eV, and 14 higher by 0.2 to 1.0. So the fastest rate at 250 °C moved over a hundredfold on 17 of 75 faces. Both searches share their potentials and their rules for sites, and can miss the same path. These are calculated steps on ideal slabs, and no forecast of whether or where a film grows, even where the methods agree. A rule that we built on such steps called 22 of 50 published cases of selective deposition rightly (44%), where always saying “no selectivity” gets 25."], "members": [{"member": "Mo(110), with half a layer of O in threefold hollows (2×1)", "r²SCAN+rVV10": -0.81, "rev-vdW-DF2": -0.66, "optB88-vdW": -0.98}, {"member": "Ru(0001), with a quarter layer of O in hcp hollows (2×2)", "r²SCAN+rVV10": -0.72, "rev-vdW-DF2": -0.61, "optB88-vdW": -0.88}, {"member": "W(110), with half a layer of O in threefold hollows (2×1)", "r²SCAN+rVV10": -0.66, "rev-vdW-DF2": -0.53, "optB88-vdW": -0.8}, {"member": "a disordered RuO₂ layer on Ru(0001), with 3.8 OH per nm² (a model of ruthenium's native oxide)", "r²SCAN+rVV10": -0.69, "rev-vdW-DF2": -0.58, "optB88-vdW": -0.91}, {"member": "amorphous Al₂O₃ with 7.2 OH per nm²", "r²SCAN+rVV10": -0.72, "rev-vdW-DF2": -0.62, "optB88-vdW": -0.94, "HSE06-D3(BJ)": -0.75, "ωB97M-V": -0.82}, {"member": "amorphous HfO₂ with 6.7 F per nm²", "r²SCAN+rVV10": -0.76, "rev-vdW-DF2": -0.67, "HSE06-D3(BJ)": -0.84, "ωB97M-V": -0.86}, {"member": "amorphous HfO₂ with 6.7 OH per nm²", "r²SCAN+rVV10": -0.72, "rev-vdW-DF2": -0.63, "optB88-vdW": -0.97, "HSE06-D3(BJ)": -0.8, "ωB97M-V": -0.82}, {"member": "amorphous InGaZnO₄ with 6.9 OH per nm²", "r²SCAN+rVV10": -0.85, "rev-vdW-DF2": -0.7, "optB88-vdW": -1.07, "HSE06-D3(BJ)": -0.86}, {"member": "amorphous MoO₃ with 4.1 OH per nm² (a model of molybdenum's native oxide)", "r²SCAN+rVV10": -1.92, "rev-vdW-DF2": -1.5, "optB88-vdW": -2.03, "HSE06-D3(BJ)": -1.97}, {"member": "amorphous Ta₂O₅ with 4.7 OH per nm²", "r²SCAN+rVV10": -0.75, "rev-vdW-DF2": -0.66, "optB88-vdW": -1.0, "HSE06-D3(BJ)": -0.82, "ωB97M-V": -0.87}, {"member": "amorphous TiO₂ with 4.1 OH per nm²", "r²SCAN+rVV10": -2.31, "rev-vdW-DF2": -1.92, "optB88-vdW": -2.49, "HSE06-D3(BJ)": -2.28}, {"member": "bare C54-TiSi₂(001)", "r²SCAN+rVV10": -0.65, "rev-vdW-DF2": -0.54, "optB88-vdW": -0.83}, {"member": "bare Cu(100)", "r²SCAN+rVV10": -0.8, "rev-vdW-DF2": -0.68, "optB88-vdW": -1.03}, {"member": "bare Cu(110)", "rev-vdW-DF2": -0.66}, {"member": "bare Cu(111)", "r²SCAN+rVV10": -0.57, "rev-vdW-DF2": -0.51, "optB88-vdW": -0.77}, {"member": "bare Mo(110)", "r²SCAN+rVV10": -0.89, "rev-vdW-DF2": -0.76, "optB88-vdW": -1.03}, {"member": "bare NiAl(110)", "r²SCAN+rVV10": -0.77, "rev-vdW-DF2": -0.68, "optB88-vdW": -1.01}, {"member": "bare NiSi(010), in the setting Pnma, whose b is the shortest axis", "r²SCAN+rVV10": -0.92, "rev-vdW-DF2": -0.84, "optB88-vdW": -1.2}, {"member": "bare Pt(111)", "r²SCAN+rVV10": -1.26, "rev-vdW-DF2": -1.0, "optB88-vdW": -1.3}, {"member": "bare Rh(111)", "r²SCAN+rVV10": -1.12, "rev-vdW-DF2": -0.95, "optB88-vdW": -1.33}, {"member": "bare Ru(0001)", "r²SCAN+rVV10": -1.15, "rev-vdW-DF2": -0.88, "optB88-vdW": -1.19}, {"member": "bare Ru(10-10)", "r²SCAN+rVV10": -1.01, "rev-vdW-DF2": -0.87, "optB88-vdW": -1.23}, {"member": "bare Ta(110)", "r²SCAN+rVV10": -0.95, "rev-vdW-DF2": -0.8, "optB88-vdW": -1.09}, {"member": "bare TiN(100)", "r²SCAN+rVV10": -0.69, "rev-vdW-DF2": -0.58, "optB88-vdW": -0.86}, {"member": "bare W(110)", "r²SCAN+rVV10": -0.97, "rev-vdW-DF2": -0.82, "optB88-vdW": -1.12}, {"member": "bare WC(0001), ending in W", "r²SCAN+rVV10": -1.03, "rev-vdW-DF2": -0.86, "optB88-vdW": -1.23}, {"member": "bare amorphous Al₂O₃", "r²SCAN+rVV10": -1.21, "rev-vdW-DF2": -1.04, "optB88-vdW": -1.56, "HSE06-D3(BJ)": -1.35, "ωB97M-V": -1.41}, {"member": "bare amorphous HfO₂", "r²SCAN+rVV10": -1.8, "rev-vdW-DF2": -1.42, "optB88-vdW": -1.85, "HSE06-D3(BJ)": -1.88, "ωB97M-V": -1.96}, {"member": "bare tetragonal W₂N(001), of the β-Mo₂N type", "r²SCAN+rVV10": -0.91, "rev-vdW-DF2": -0.77, "optB88-vdW": -1.07}, {"member": "dried amorphous SiO₂, with strained, exposed Si and 1.4 free OH per nm²", "rev-vdW-DF2": -1.62, "optB88-vdW": -2.08, "HSE06-D3(BJ)": -1.84, "ωB97M-V": -2.09}, {"member": "hydroxylated monoclinic HfO₂(-111), with 2.3 terminal OH and 2.3 bridging OH per nm²", "r²SCAN+rVV10": -0.64, "rev-vdW-DF2": -0.55, "optB88-vdW": -0.86, "HSE06-D3(BJ)": -0.7}, {"member": "hydroxylated monoclinic ZrO₂(-111), with 4.5 bridging OH per nm²", "note": "It binds more strongly beyond a barrier to its entry.", "r²SCAN+rVV10": -0.99, "rev-vdW-DF2": -0.83, "optB88-vdW": -1.23, "HSE06-D3(BJ)": -1.13, "ωB97M-V": -1.08}, {"member": "wurtzite CoO(0001) with 5.7 bridging OH per nm² (a model of cobalt's native oxide)", "note": "On the cobalt oxide, rev-vdW-DF2 and optB88-vdW nearly close the slab's gap (to 0.1 and 0.2 eV, against 0.9 in r²SCAN+rVV10 and 2.6 in HSE06-D3(BJ)), so their values there deserve less trust. For two layers' loss by heat they put the products 0.4 to 1.1 eV (18 to 36%) below r²SCAN+rVV10's, where HSE06-D3(BJ) put them 0.3 eV above.", "r²SCAN+rVV10": -0.81, "rev-vdW-DF2": -0.65, "optB88-vdW": -1.03, "HSE06-D3(BJ)": -0.87}]}, {"quantity": "the energy of the fastest reaction's top on the full layer, from the reactants, in eV"}, {"quantity": "the whole precursor's adsorption energy on the layer with one molecule missing, in eV", "methods_and_checks": ["Plane-wave PAW DFT on slabs in the DFT code. Learned potentials proposed the structures, r²SCAN+rVV10 converged them, and any other method is a single point on those. Energies have no zero-point terms. Each member has the fastest of its searched reactions, by transition-state theory at 250 °C and 10 Pa, so the sort can change along the series. A product can fall back until its by-product leaves, or until a further step uses it up, which is assumed to take a second. An H atom that splits off an arriving molecule on a metal is assumed not to return. The layer is one packing in a small periodic cell, on an ideal slab, and a missing molecule repeats in every cell. A real layer has a range of gaps, and boundaries and dirt, and can spread aside to make room. A co-reactant can also change it, as by hydrolysing a silane's remaining ligands. So these numbers don't say whether a real film grows. No barrier in a layer has been checked against a measurement. Forty cases on layers were searched again, from another seed and with twice the effort. In r²SCAN+rVV10, 76 bound states moved by 0.06 eV on average (5% of the binding), and three were lower by 0.2 to 0.9 eV. 126 reactions' tops moved by 0.15 eV (13% of their mean distance from the gas's level): 12 were lower by 0.2 to 1.3 eV, and 14 higher by 0.2 to 1.0. So the fastest rate at 250 °C moved over a hundredfold on 17 of 75 faces. Both searches share their potentials and their rules for sites, and can miss the same path. These are calculated steps on ideal slabs, and no forecast of whether or where a film grows, even where the methods agree. A rule that we built on such steps called 22 of 50 published cases of selective deposition rightly (44%), where always saying “no selectivity” gets 25."], "members": [{"member": "Mo(110), with half a layer of O in threefold hollows (2×1)", "r²SCAN+rVV10": -0.92, "rev-vdW-DF2": -0.72, "optB88-vdW": -1.12}, {"member": "Ru(0001), with a quarter layer of O in hcp hollows (2×2)", "r²SCAN+rVV10": -1.18, "rev-vdW-DF2": -0.91, "optB88-vdW": -1.33}, {"member": "W(110), with half a layer of O in threefold hollows (2×1)", "r²SCAN+rVV10": -1.13, "rev-vdW-DF2": -0.9, "optB88-vdW": -1.31}, {"member": "a disordered RuO₂ layer on Ru(0001), with 3.8 OH per nm² (a model of ruthenium's native oxide)", "r²SCAN+rVV10": -1.01, "rev-vdW-DF2": -0.82, "optB88-vdW": -1.28}, {"member": "amorphous Al₂O₃ with 7.2 OH per nm²", "r²SCAN+rVV10": -0.76, "rev-vdW-DF2": -0.62, "optB88-vdW": -1.0, "HSE06-D3(BJ)": -0.84, "ωB97M-V": -0.85}, {"member": "amorphous HfO₂ with 6.7 F per nm²", "r²SCAN+rVV10": -0.96, "rev-vdW-DF2": -0.84, "optB88-vdW": -1.24, "HSE06-D3(BJ)": -1.08, "ωB97M-V": -1.06}, {"member": "amorphous HfO₂ with 6.7 OH per nm²", "r²SCAN+rVV10": -0.93, "rev-vdW-DF2": -0.74, "optB88-vdW": -1.17, "HSE06-D3(BJ)": -1.01, "ωB97M-V": -1.1}, {"member": "amorphous InGaZnO₄ with 6.9 OH per nm²", "r²SCAN+rVV10": -0.91, "rev-vdW-DF2": -0.81, "optB88-vdW": -1.17, "HSE06-D3(BJ)": -0.97}, {"member": "amorphous MoO₃ with 4.1 OH per nm² (a model of molybdenum's native oxide)", "r²SCAN+rVV10": -1.86, "rev-vdW-DF2": -1.47, "optB88-vdW": -1.94, "HSE06-D3(BJ)": -1.92}, {"member": "amorphous Ta₂O₅ with 4.7 OH per nm²", "rev-vdW-DF2": -0.67, "optB88-vdW": -1.0, "HSE06-D3(BJ)": -0.82, "ωB97M-V": -0.88}, {"member": "amorphous TiO₂ with 4.1 OH per nm²", "r²SCAN+rVV10": -2.28, "rev-vdW-DF2": -1.94, "optB88-vdW": -2.43, "HSE06-D3(BJ)": -2.29}, {"member": "bare C54-TiSi₂(001)", "r²SCAN+rVV10": -0.91, "optB88-vdW": -1.2}, {"member": "bare Cu(100)", "r²SCAN+rVV10": -1.08, "rev-vdW-DF2": -0.93, "optB88-vdW": -1.33}, {"member": "bare Cu(110)", "r²SCAN+rVV10": -1.68, "rev-vdW-DF2": -1.12, "optB88-vdW": -1.57}, {"member": "bare Cu(111)", "rev-vdW-DF2": -0.54, "optB88-vdW": -0.82}, {"member": "bare Mo(110)", "r²SCAN+rVV10": -1.11, "rev-vdW-DF2": -0.87, "optB88-vdW": -1.15}, {"member": "bare NiAl(110)", "r²SCAN+rVV10": -0.83, "rev-vdW-DF2": -0.72, "optB88-vdW": -1.09}, {"member": "bare NiSi(010), in the setting Pnma, whose b is the shortest axis", "r²SCAN+rVV10": -1.17, "optB88-vdW": -1.44}, {"member": "bare Pt(111)", "r²SCAN+rVV10": -2.73, "rev-vdW-DF2": -1.95, "optB88-vdW": -2.17}, {"member": "bare Rh(111)", "r²SCAN+rVV10": -1.44, "rev-vdW-DF2": -1.13, "optB88-vdW": -1.47}, {"member": "bare Ru(0001)", "r²SCAN+rVV10": -3.08, "rev-vdW-DF2": -2.32, "optB88-vdW": -2.35}, {"member": "bare Ru(10-10)", "r²SCAN+rVV10": -1.34, "rev-vdW-DF2": -1.1, "optB88-vdW": -1.44}, {"member": "bare Ta(110)", "r²SCAN+rVV10": -0.89, "optB88-vdW": -0.69}, {"member": "bare TiN(100)", "r²SCAN+rVV10": -0.7, "optB88-vdW": -0.9}, {"member": "bare W(110)", "r²SCAN+rVV10": -1.08, "rev-vdW-DF2": -0.88, "optB88-vdW": -1.17}, {"member": "bare WC(0001), ending in W", "r²SCAN+rVV10": -1.21, "optB88-vdW": -1.37}, {"member": "bare amorphous Al₂O₃", "r²SCAN+rVV10": -1.29, "rev-vdW-DF2": -1.16, "optB88-vdW": -1.66, "HSE06-D3(BJ)": -1.48, "ωB97M-V": -1.44}, {"member": "bare amorphous HfO₂", "r²SCAN+rVV10": -3.23, "rev-vdW-DF2": -2.56, "optB88-vdW": -2.99, "HSE06-D3(BJ)": -3.33, "ωB97M-V": -3.47}, {"member": "bare tetragonal W₂N(001), of the β-Mo₂N type", "r²SCAN+rVV10": -2.44, "optB88-vdW": -2.1}, {"member": "hydroxylated monoclinic HfO₂(-111), with 2.3 terminal OH and 2.3 bridging OH per nm²", "r²SCAN+rVV10": -0.75, "rev-vdW-DF2": -0.61, "optB88-vdW": -0.95, "HSE06-D3(BJ)": -0.8, "ωB97M-V": -0.87}, {"member": "hydroxylated monoclinic ZrO₂(-111), with 4.5 bridging OH per nm²", "r²SCAN+rVV10": -1.16, "rev-vdW-DF2": -0.91, "optB88-vdW": -1.34, "HSE06-D3(BJ)": -1.36, "ωB97M-V": -1.27}, {"member": "wurtzite CoO(0001) with 5.7 bridging OH per nm² (a model of cobalt's native oxide)", "note": "On the cobalt oxide, rev-vdW-DF2 and optB88-vdW nearly close the slab's gap (to 0.1 and 0.2 eV, against 0.9 in r²SCAN+rVV10 and 2.6 in HSE06-D3(BJ)), so their values there deserve less trust. For two layers' loss by heat they put the products 0.4 to 1.1 eV (18 to 36%) below r²SCAN+rVV10's, where HSE06-D3(BJ) put them 0.3 eV above.", "rev-vdW-DF2": -0.88, "optB88-vdW": -1.24, "HSE06-D3(BJ)": -1.1}]}, {"quantity": "the energy of the fastest reaction's top on the layer with one molecule missing, from the reactants, in eV"}]}